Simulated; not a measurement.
{"formula": "Ra2SrV2O8", "space_group": "R3m", "property": "band gap", "method": {"name": "HSE06, without phonons or spin–orbit coupling, but for the values that name the coupling", "program": "dft"}, "notes": ["HSE06's band edges were sought on its k-mesh, at points where the ground state's bands lie at or near their edges, and where its own levels pointed to a narrower gap. So a place that symmetry doesn't fix is usually taken from those bands, and is only rough.", "The change that spin–orbit coupling makes to the gap is from HSE06 made self-consistent with it.", "Coordinates of k are in the reciprocal axes of the conventional cell.", "The remaining notes are on the crystal's structure and ground state.", "Nearly all the compounds of Ra from which the hull is built are copies of like elements' compounds, so a missing competing phase is likelier than usual."], "structure": {"cell": {"a": 5.81, "c": 21.346}, "sites": [["Ra", "3a", 0, 0, 0], ["Ra", "3a", 0, 0, 0.205], ["Sr", "3a", 0, 0, 0.4123], ["V", "3a", 0, 0, 0.6136], ["V", "3a", 0, 0, 0.7953], ["O", "3a", 0, 0, 0.5331], ["O", "3a", 0, 0, 0.8746], ["O", "9b", 0.1609, 0.8391, 0.7692], ["O", "9b", 0.1738, 0.8262, 0.3087]], "relaxed_in": "r²SCAN", "starting_structure": "a guess, made by putting other elements into another crystal's structure, with its cell estimated from like compounds, by learned potentials and a fit to DFT's volumes"}, "values": {"band_gap_eV": 5.33, "gap_type": "indirect, but nearly direct", "valence_top_at": "near k = (0.33, 0.35, 0.12)", "conduction_bottom_at": "zone-boundary point k = (0.5, 0, 0.5)", "least_direct_gap_eV": 5.36, "least_direct_gap_at": "zone-boundary point k = (0.5, 0, 0.5)", "band_gap_with_spin_orbit_eV": 5.29, "gap_type_with_spin_orbit": "indirect", "least_direct_gap_with_spin_orbit_eV": 5.33}, "ground_state": {"method": "r²SCAN", "program": "dft", "energy_above_hull_meV_per_atom": 24, "band_gap_eV": 4.15, "band_gap_with_spin_orbit_eV": 4.12, "magnetic_order": "none"}, "notes_on_the_results": {"on_the_method": {"known_error": "In our tests on 35 oxides of early transition metals to which it gave over 4 eV, HSE06's gap was always wider than the measured one, mostly an edge of absorption, by 1.0 eV on average."}}, "run_times": {"this_property": ["HSE06 single point with band energies, 2 runs (13 atoms, 25 k-points): 18 s (bands at 4 k-points) and 31 s (bands at 3 k-points) on 16 vCPUs (Intel Xeon).", "HSE06+SOC single point with band energies (13 atoms, 25 k-points, bands at 3 k-points): 3.8 min on 32 vCPUs (AMD EPYC).", "Together these used 2.3 vCPU-hours."]}}